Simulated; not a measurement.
{"formula": "Y3Bi5O12", "space_group": "I-43m", "property": "phonon spectrum", "method": {"name": "harmonic phonons by finite displacements in r²SCAN", "program": "The DFT code for the forces and phonopy 4.13 for the interpolation, with our own scripts for the force constants and sums", "known_error": "In our tests of r²SCAN on insulators without moments, the highest optical frequency at Γ, without any longitudinal shift, was typically 1.3% from the measured one (91 crystals) and the entropy at 298 K 1.2% (62), with nine in ten within about 6 and 4%, but one soft polar mode was 30% too low."}, "notes": ["The force constants are from frozen waves at 3 distinct wavevectors, on a superlattice that is at least 19 Å across.", "The LO–TO splitting is from Born charges and ε∞ found by perturbation theory with r²SCAN.", "The optical frequencies at Γ are without the shift of the longitudinal modes.", "The sums over the modes are given whether or not the crystal survives to each temperature, and leave out anharmonicity and thermal expansion.", "An instability between the calculated wavevectors could be missed, as could a weak one to a uniform strain.", "The Debye temperature is that of a Debye spectrum with the same mean frequency, and can lie far from the usual one, which rests on the sound waves.", "The dispersion's lines are in the reciprocal axes of the conventional cell, and run from Γ up to the wave that doubles the primitive cell. A point with * is interpolated, which is least sure for the lowest branches, and can make a real mode imaginary. At ζ = 0 the longitudinal modes have their shift for that direction. Only the lowest and the highest modes are listed, and … stands for the rest.", "The vibrations are calculated without spin–orbit coupling, which can shift them with such heavy atoms.", "The remaining notes are on the crystal's structure and ground state.", "With spin–orbit coupling a gap in r²SCAN is usually too narrow, so it needn't be nearer the real one than the gap without."], "caution": "The crystal's structure or ground state is in some doubt; see the notes after the results.", "values": {"has_imaginary_modes": false, "highest_frequency_cm-1": 667, "optical_frequencies_at_gamma_cm-1": [55, 55, 55, 62, 62, 62, 75, 75, 75, 79, 79, 79, 88, 88, 91, 91, 91, 98, 98, 98, 100, 100, 115, 119, 119, 119, 123, 127, 127, 127, 127, 147, 147, 147, 151, 151, 151, 171, 171, 171, 198, 198, 200, 200, 200, 218, 218, 218, 223, 223, 223, 236, 236, 241, 241, 241, 241, 250, 250, 250, 252, 252, 252, 264, 264, 292, 293, 293, 293, 301, 301, 301, 317, 317, 317, 346, 346, 346, 347, 347, 353, 413, 413, 413, 430, 430, 430, 453, 455, 455, 455, 509, 509, 520, 520, 520, 529, 529, 529, 535, 535, 535, 554, 554, 577, 595, 595, 595, 597, 597, 597, 616, 616, 634, 640, 640, 640], "highest_longitudinal_frequency_at_gamma_cm-1": 654, "frequencies_at_zone_boundary_cm-1": {"N": [37, 40, 49, 52, 56, 57, 59, 61, 64, 66, 70, 73, 78, 78, 82, 87, 89, 90, 91, 98, 100, 101, 104, 106, 110, 110, 111, 117, 120, 122, 123, 124, 139, 139, 140, 144, 151, 153, 155, 160, 168, 172, 176, 178, 185, 189, 198, 200, 205, 210, 213, 220, 220, 223, 228, 230, 231, 236, 240, 242, 262, 264, 268, 271, 271, 277, 280, 281, 286, 287, 291, 293, 294, 295, 301, 310, 312, 318, 326, 344, 347, 349, 366, 374, 402, 404, 413, 446, 450, 452, 455, 458, 461, 479, 494, 509, 510, 518, 523, 528, 530, 531, 531, 540, 563, 576, 580, 583, 586, 589, 591, 595, 598, 603, 621, 625, 627, 636, 638, 659], "H": [49, 49, 49, 51, 51, 51, 66, 66, 66, 68, 68, 68, 70, 70, 70, 84, 84, 84, 97, 97, 104, 109, 109, 111, 111, 111, 111, 111, 111, 120, 134, 134, 134, 139, 139, 139, 160, 160, 160, 160, 166, 166, 166, 173, 173, 182, 182, 182, 209, 209, 209, 211, 211, 211, 245, 245, 245, 246, 254, 254, 259, 259, 259, 278, 278, 278, 278, 278, 279, 279, 279, 281, 281, 281, 312, 312, 312, 317, 345, 345, 345, 358, 358, 388, 397, 397, 397, 453, 453, 453, 467, 467, 467, 477, 477, 508, 508, 508, 530, 533, 533, 533, 552, 552, 552, 571, 583, 583, 584, 584, 584, 605, 605, 605, 618, 618, 630, 630, 630, 667]}, "dispersion_cm-1": {"(ζ, 0, 0)": {"ζ = 0": [0, 0, 0, 55, 55, 55, 62, 62, 65, 75, 75, 75, 79, 79, 80, 88, 88, 91, 91, 91, 98, 98, 100, 100, 100, 115, 119, 119, 119, 123, "…", 606, 616, 616, 634, 640, 640, 654], "ζ = 1/2*": [31, 31, 52, 55, 55, 56, 59, 59, 64, 71, 72, 73, 73, 78, 79, 79, 87, 87, 95, 101, 102, "…", 616, 624, 627, 636, 636, 662], "ζ = 1": [49, 49, 49, 51, 51, 51, 66, 66, 66, 68, 68, 68, 70, 70, 70, 85, 85, 85, 97, 97, 104, 109, 109, 111, 111, 111, 111, 111, 111, 120, 134, 134, 134, 139, 139, 139, 160, 160, 160, "…", 584, 584, 584, 605, 605, 605, 618, 618, 630, 630, 630, 667]}, "(ζ, ζ, 0)": {"ζ = 0": [0, 0, 0, 55, 55, 55, 62, 62, 65, 75, 75, 75, 79, 79, 80, 88, 88, 91, 91, 91, 98, 98, 100, 100, 100, 115, 119, 119, 119, 123, "…", 606, 616, 616, 634, 640, 640, 654], "ζ = 1/4*": [22, 26, 40, 55, 56, 57, 59, 60, 63, 70, 74, 74, 76, 78, 78, "…", 620, 630, 639, 639, 657], "ζ = 1/2": [37, 40, 49, 52, 56, 57, 59, 61, 64, 66, 70, 73, 77, 78, 82, "…", 625, 627, 636, 638, 659]}, "(ζ, ζ, ζ)": {"ζ = 0": [0, 0, 0, 55, 55, 55, 62, 62, 65, 75, 75, 75, 79, 79, 80, 88, 88, 91, 91, 91, 98, 98, 100, 100, 100, 115, 119, 119, 119, 123, "…", 606, 616, 616, 634, 640, 640, 654], "ζ = 1/2*": [43, 43, 54, 54, 54, 56, 56, 56, 65, 65, 65, 76, 83, 83, 83, 89, 89, 92, 98, 98, 98, 101, 101, 101, 106, 106, 106, 120, 128, 128, 128, 128, 128, 128, 137, 137, "…", 586, 586, 586, 595, 595, 595, 627, 627, 632, 632, 632, 657], "ζ = 1": [49, 49, 49, 51, 51, 51, 66, 66, 66, 68, 68, 68, 70, 70, 70, 85, 85, 85, 97, 97, 104, 109, 109, 111, 111, 111, 111, 111, 111, 120, 134, 134, 134, 139, 139, 139, 160, 160, 160, "…", 584, 584, 584, 605, 605, 605, 618, 618, 630, 630, 630, 667]}}, "density_of_states": {"bin_width_cm-1": 40, "percent_of_modes": [1, 11, 12, 9, 6, 9, 7, 9, 4, 2, 2, 5, 4, 5, 7, 5, 1]}, "mean_frequency_cm-1": 289, "mean_frequency_by_element_cm-1": {"Y": 172, "Bi": 119, "O": 388}, "debye_temperature_of_the_mean_frequency_K": 554, "widest_gap_cm-1": 14, "branch_groups": [{"branches": 84, "range_cm-1": [0, 388], "kinetic_energy_percent": {"O": 44, "Bi": 35, "Y": 21}}, {"branches": 30, "range_cm-1": [397, 606], "kinetic_energy_percent": {"O": 96}}, {"branches": 5, "range_cm-1": [616, 640], "kinetic_energy_percent": {"O": 96}}, {"branches": 1, "range_cm-1": [654, 667], "kinetic_energy_percent": {"O": 95}}], "zero_point_energy_meV_per_atom": 53.7, "vibrational_free_energy_meV_per_atom": {"50 K": 53, "100 K": 50, "200 K": 37, "298 K": 15, "600 K": -92, "1000 K": -289}, "vibrational_entropy_J_per_K_mol_atoms": {"50 K": 2.8, "100 K": 8.1, "200 K": 17.8, "298 K": 25.4, "600 K": 41.0, "1000 K": 53.4}, "isochoric_heat_capacity_J_per_K_mol_atoms": {"50 K": 5.1, "100 K": 10.6, "200 K": 17.3, "298 K": 20.6, "600 K": 23.6, "1000 K": 24.5}, "isochoric_specific_heat_at_298_K_J_per_g_K": 0.274, "mean_on_site_force_constant_N_per_m": {"Y": 194, "Bi": 281, "O": 166}, "rms_displacement_along_one_axis_at_298_K_Å": {"Y": 0.083, "Bi": 0.078, "O": 0.099}, "rms_displacement_along_one_axis_at_0_K_Å": {"Y": 0.038, "Bi": 0.031, "O": 0.06}}, "structure": {"cell": {"a": 10.988}, "sites": [["Y", "12d", 0.25, 0.5, 0], ["Bi", "8c", 0.2387, 0.2387, 0.2387], ["Bi", "12e", 0.282, 0, 0], ["O", "24g", 0.1052, 0.1052, 0.3976], ["O", "24g", 0.1379, 0.1379, 0.6541]], "relaxed_in": "r²SCAN", "starting_structure": "a guess, made by putting other elements into another crystal's structure, and relaxing or resizing it with learned potentials"}, "ground_state": {"method": "r²SCAN", "program": "dft", "energy_above_hull_meV_per_atom": 0, "magnetic_order": "none"}, "notes_on_the_results": {"notes": ["The zone's boundary is listed only where a wave doubles the cell. The softest mode there has 71% of its kinetic energy on Bi, 17% on Y and 12% on O, and moves the atoms mostly across the wavevector.", "The remaining notes are on the crystal's structure and ground state.", "The ground state's band edges weren't searched for again with spin–orbit coupling, so its gap with that may be too wide.", "Without spin–orbit coupling, a wide gap in r²SCAN of an oxide of Bi is typically within about 10% of the measured edge of absorption."]}, "run_times": {"this_property": ["r²SCAN single point (40 atoms, 32 k-points): 50 s on 4 vCPUs (AMD EPYC).", "r²SCAN single point, 53 runs: from 30 s (40 atoms, 32 k-points) to 3.3 min (80 atoms, 16 k-points) on 16 vCPUs, summing to 74 min.", "r²SCAN DFPT permittivity and Born charges with their ground state (40 atoms, 3×3×3 k-mesh, further k-points of its own for the field's response): 54 s on 16 vCPUs (AMD EPYC).", "phonopy, phonon spectrum and thermal properties from given force constants (40 atoms): 5 s on 4 vCPUs (AMD EPYC).", "phonopy, phonon density of states from given force constants (40 atoms): 2 s on 4 vCPUs (AMD EPYC).", "phonopy, phonon dispersion from given force constants (40 atoms): 2 s on 4 vCPUs (AMD EPYC).", "Together these used 20 vCPU-hours."]}}